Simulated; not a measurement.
{"material": "amorphous Ge₂₄As₁₉Si₁₃Se₃₄.₃Te₉.₇", "family": "chalcogenide glasses", "design": {"Ge": 24, "As": 19, "Sb": 0, "Si": 13, "Ga": 0, "chalcogens": {"Se": 78, "Te": 22}}, "nominal_atomic_percent": {"Ge": 24, "As": 19, "Si": 13, "Se": 34.32, "Te": 9.68}, "method": "One small cell of this glass, which a learned potential quenched from the melt. r²SCAN-D3 in the DFT code relaxed the atoms without spin, in a cell whose volume the potential had set, and HSE06 was run on the result. A gap lies between a cell's highest filled and lowest empty levels at Γ. The gap without tail states leaves about four orbitals per hundred atoms out of each band. The formation energy is from the elements' crystals, with no correction. The quench is many orders of magnitude faster than any real melt's, and the glass has no hydrogen or pores, so a deposited film may be denser or lighter. This composition may crystallise or unmix when it is really melted. In tests r²SCAN-D3 lowered the potential's resting cells by 20 to 75 meV/atom, so the potential's structures are approximate.", "check_against_measurements": "None of these values has been checked against measurements.", "atoms_in_the_cell": {"As": 16, "Ge": 20, "Se": 29, "Si": 11, "Te": 8}, "shows_crystalline_order": false, "formation_energy_ev_per_atom": -0.117, "r2scan_gap_ev": 0.695, "r2scan_gap_without_tail_states_ev": 1.456, "hse06_gap_ev": 0.922, "hse06_gap_without_tail_states_ev": 1.851, "relaxation": {"converged": true, "steps": 19, "energy_change_ev": -1.781, "largest_force_left_ev_per_angstrom": 0.036}, "structure_from_the_learned_potential": {"cubic_cell_side_angstrom": 13.446, "positions_angstrom": {"As": [[10.818, 11.388, 2.219], [8.84, 1.723, 13.42], [1.976, 2.624, 0.389], [1.426, 5.731, 11.425], [12.91, 9.041, 10.462], [0.586, 2.273, 10.086], [7.077, 0.81, 1.43], [1.155, 3.144, 4.384], [9.631, 12.892, 12.897], [6.208, 11.688, 12.372], [5.461, 0.7, 12.961], [2.821, 7.577, 10.58], [7.269, 1.575, 11.504], [11.783, 5.739, 8.547], [1.023, 0.7, 4.03], [8.036, 12.703, 11.015]], "Ge": [[1.4, 0.334, 8.58], [5.506, 8.912, 1.544], [12.174, 3.34, 8.902], [2.473, 3.922, 2.405], [4.749, 5.046, 2.483], [11.63, 7.872, 4.626], [4.458, 7.59, 12.834], [1.839, 0.528, 1.686], [12.663, 13.092, 7.237], [9.298, 11.649, 4.213], [6.753, 1.043, 5.628], [7.031, 3.589, 5.477], [11.439, 11.351, 5.706], [12.626, 6.605, 10.707], [6.25, 10.292, 8.815], [9.119, 9.905, 1.065], [0.382, 6.526, 7.477], [11.146, 6.017, 12.622], [1.157, 8.456, 8.755], [4.174, 2.964, 12.797]], "Se": [[0.098, 12.83, 0.487], [3.443, 12.168, 1.513], [1.371, 5.966, 1.716], [2.424, 11.29, 11.397], [8.193, 7.52, 8.482], [1.407, 10.534, 7.556], [4.722, 12.253, 8.749], [0.425, 7.045, 5.196], [5.096, 5.19, 0.054], [11.364, 6.941, 1.421], [2.939, 1.559, 7.119], [11.146, 9.229, 6.982], [3.843, 11.689, 5.133], [4.744, 8.933, 7.388], [8.878, 5.519, 12.077], [4.616, 1.559, 3.849], [1.286, 9.154, 0.531], [7.736, 1.03, 8.07], [11.002, 12.602, 8.988], [9.757, 9.194, 12.285], [5.705, 5.341, 6.514], [7.76, 7.702, 1.477], [6.344, 7.928, 11.339], [2.188, 4.969, 7.597], [7.844, 11.009, 6.936], [10.214, 2.683, 10.139], [12.125, 3.892, 13.191], [8.179, 7.835, 4.96], [9.127, 4.477, 6.362]], "Si": [[1.983, 4.145, 9.704], [3.138, 0.444, 5.135], [9.937, 1.109, 8.494], [8.168, 7.61, 12.644], [12.712, 5.109, 1.585], [8.83, 8.98, 6.833], [3.659, 10.91, 7.282], [1.799, 11.373, 0.147], [7.692, 11.935, 0.764], [1.491, 9.22, 11.7], [7.777, 6.284, 6.606]], "Te": [[7.165, 4.114, 2.922], [11.522, 2.018, 6.625], [4.307, 3.303, 10.211], [4.436, 7.451, 3.434], [8.967, 0.831, 4.123], [12.176, 3.652, 3.555], [6.738, 11.047, 3.057], [12.756, 10.275, 3.641]]}}, "structure_relaxed_by_dft": {"cubic_cell_side_angstrom": 13.446, "positions_angstrom": {"As": [[10.958, 11.059, 2.084], [8.956, 2.017, 0.462], [2.07, 2.877, 0.346], [1.393, 5.865, 11.36], [12.59, 8.975, 10.18], [0.936, 2.282, 10.143], [7.033, 1.359, 1.887], [1.014, 3.238, 4.338], [9.474, 13.05, 0.328], [6.029, 12.01, 12.642], [5.608, 1.099, 13.258], [2.666, 7.834, 10.581], [7.537, 1.786, 11.845], [11.892, 5.486, 8.43], [0.842, 0.831, 3.803], [8.201, 12.802, 11.593]], "Ge": [[1.603, 0.443, 8.428], [5.73, 8.799, 1.866], [12.445, 3.134, 8.952], [2.408, 4.061, 2.43], [4.626, 5.226, 2.526], [11.538, 7.177, 4.872], [4.357, 8.177, 13.158], [1.744, 0.753, 1.506], [12.835, 12.808, 7.251], [9.443, 11.417, 4.081], [7.051, 0.627, 5.808], [7.166, 3.22, 5.453], [11.433, 10.865, 5.617], [12.576, 6.558, 10.551], [6.084, 10.35, 8.867], [9.126, 9.934, 0.859], [0.54, 6.374, 7.486], [11.096, 5.798, 12.363], [1.072, 8.408, 8.755], [4.431, 3.287, 12.978]], "Se": [[13.365, 13.283, 0.2], [3.191, 12.306, 1.176], [1.355, 6.135, 1.732], [1.929, 11.414, 11.078], [8.165, 7.203, 8.495], [1.304, 10.314, 7.351], [4.47, 12.33, 8.498], [0.536, 6.885, 5.211], [5.135, 5.813, 0.252], [11.483, 6.987, 0.943], [2.858, 1.649, 6.815], [11.132, 8.818, 7.005], [3.387, 11.636, 4.877], [4.748, 8.987, 7.222], [8.745, 5.467, 12.012], [4.434, 1.64, 3.672], [0.766, 9.521, 0.338], [7.902, 0.885, 8.191], [11.266, 12.536, 9.111], [9.71, 9.149, 12.108], [5.818, 4.929, 6.523], [8.017, 7.787, 1.482], [6.189, 8.155, 11.512], [2.47, 5.025, 7.634], [8.158, 10.924, 7.359], [10.428, 2.564, 10.159], [12.282, 3.828, 13.012], [8.075, 7.811, 5.078], [9.25, 4.386, 6.019]], "Si": [[2.196, 4.253, 9.766], [2.967, 0.466, 4.845], [10.119, 0.99, 8.529], [8.092, 7.583, 12.558], [12.793, 5.169, 1.376], [8.784, 8.824, 6.997], [3.54, 10.868, 7.059], [1.441, 11.649, 13.295], [7.529, 11.788, 0.963], [1.067, 9.324, 11.523], [7.801, 6.04, 6.546]], "Te": [[6.988, 3.955, 2.793], [11.676, 1.881, 6.67], [4.56, 3.664, 10.384], [4.666, 7.441, 3.847], [9.348, 0.597, 4.3], [12.087, 3.865, 3.395], [6.708, 11.015, 3.275], [12.526, 9.465, 3.533]]}}, "run_times": ["a learned potential's quench at 0.5 K/ps in LAMMPS, 4 melts to a run, 4 runs (399 to 401 atoms): 6,719 to 6,916 s each on 4 vCPUs (AMD EPYC).", "a learned potential's quench of 6 small cells in LAMMPS (83 atoms): 254 s on 4 vCPUs (AMD EPYC).", "r²SCAN-D3 relaxation, 6 runs (78 to 84 atoms): 83 to 316 s each on 16 vCPUs (AMD EPYC, Intel Xeon).", "r²SCAN-D3 single point, 6 runs (78 to 84 atoms): 10 to 17 s each on 16 vCPUs (AMD EPYC, Intel Xeon).", "HSE06 single point, 6 runs (78 to 84 atoms): 31 to 65 s each on 16 vCPUs (AMD EPYC, Intel Xeon)."]}